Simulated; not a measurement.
{"property": "nucleation of a metal on a surface: a small cluster, flat against heaped", "metal": "Bi", "atoms": 2, "substrate": "Si(111), with one CH₃ on each top Si atom", "series": ["Bi clusters on Si(111), with one CH₃ on each top Si atom, by the number of atoms", "Clusters of 2 atoms on Si(111), with one CH₃ on each top Si atom, by the metal", "Clusters of 2 Bi atoms, by the substrate"], "slab": "The slab was cut from the bulk crystal, with 3 bilayers and an H-capped back. The lowest bilayer and its H are held. Its cell has 99 atoms. A cluster on top may be only metastable, and bindings can't be compared between metals here.", "method": "Plane-wave PAW DFT, with a dipole correction, a 2×2 k-mesh and 0.03 eV of Gaussian smearing, from which the energies are extrapolated to none. r²SCAN+rVV10 (cutoff 510 eV) chose the structures. PBEsol (510 eV) and rev-vdW-DF2 (510 eV) relaxed those again wherever they give a value, with no wider search. All are on r²SCAN+rVV10's lattice. HSE06+D3(BJ) (510 eV) gives single points on r²SCAN+rVV10's structures. In the DFT code each final energy had a search for lower electronic states with collinear spins, which doesn't try every magnetic order. There is no spin–orbit, zero-point or thermal term, and no vibrations were calculated. The free atom is in each method's lowest state, which needn't be the real atom's.", "search": "The learned potentials PET-MAD-S v1.6.0 and PET-OMat-S v1.0.0 (with D3) and a third one relaxed 350 random, grown and altered starts, and any that split or came within 4.3 Å of its periodic image was dropped. r²SCAN+rVV10 at 450 eV on a 1×1 k-mesh shifted off Γ began to relax 10 of their low structures, and went on with 6, of which 4 had the full settings. A potential also chose some of the relaxations' steps, but every structure here ends on DFT's own forces (at most 0.06 eV/Å, or 0.08 in the other relaxed methods).", "definitions": "A cluster is heaped if an atom sits on top of others, or stands over 1.2 Å above one and clearly further from the slab, so an upright one counts. Any other is called flat, and can be tilted, puckered or even three-dimensional. Either may be a saddle. One under which a bond of the slab has parted counts apart, as reacted. Reactions, alloying and defects weren't searched for. But for their difference, the energies are of the lower of flat and heaped, and a positive binding is a gain.", "known_errors": "This method missed our own marks against measurements. In r²SCAN+rVV10, dimers' binding on metals had a median error of 47% (0.09 eV; always guessing the measured median gives 34%), too strong in 6 of 14, with the right sign in 10 of 11 changes over 0.1 eV. Lone atoms' binding, nearly all on metals, had a median error of 26% (0.53 eV; always guessing the measured median gives 15%), too strong in 21 of 26, with the right sign in 48 of 62 changes over 0.1 eV. Whether the flat cluster of six is the lower gave the observed wetting in 50 of 59 pairs, and wrongly said 'wets' in 9 and 'does not wet' in 0, while guessing that metals alone are wetted gets 50. No nitride, silica or passivated face was among these. A search of twice the effort from another seed, on 25 random pairs of this sort, ended over 0.1 eV lower for 8 of 129 structures and as much higher for 1 (by at most 1.2 eV, or 11% of that one's binding against free atoms). It found 6 forms that the first hadn't, and missed 3. With a denser mesh (and a metal one layer thicker) or a wider sheet, the binding per atom of 12 clusters of four against free atoms moved by at most 0.09 eV (2%). Heaped less flat moved by at most 0.11 eV (10% of its mean size), but for one case whose new search missed the lowest heap, by 2.0 eV.", "energies_eV": {"heaped less flat, for the whole cluster (positive if flat is lower)": {"r²SCAN+rVV10": 0.08, "PBEsol": 0.01, "rev-vdW-DF2": 0.07, "HSE06+D3(BJ)": 0.12}, "binding per atom, against lone adatoms": {"r²SCAN+rVV10": 1.1, "PBEsol": 1.52, "rev-vdW-DF2": 1.44, "HSE06+D3(BJ)": 1.13}, "binding of the last atom, against a lone adatom": {"r²SCAN+rVV10": 2.19, "PBEsol": 3.05, "rev-vdW-DF2": 2.88, "HSE06+D3(BJ)": 2.26}, "binding per atom, against free atoms": {"r²SCAN+rVV10": 1.26, "PBEsol": 1.58, "rev-vdW-DF2": 1.6, "HSE06+D3(BJ)": 1.37}}, "agreement_on_the_sign": {"heaped less flat, for the whole cluster (positive if flat is lower)": "too close to tell, as a value is within 0.05 eV of zero", "binding per atom, against lone adatoms": "all 4 methods agree"}, "structures_in_r²SCAN+rVV10": {"surface_cell_ang": [[11.53, 0.0], [-5.77, 9.99]], "flat": {"shape": "a line", "raised_atoms": 0, "distances_between_neighbours_ang": [2.66], "each_atom's_nearest_in_the_slab_ang": ["H 3.41", "H 3.36"], "heights_over_the_clean_slab's_highest_atom_but_H_ang": [3.74, 3.58], "largest_move_of_a_slab_atom_but_H_ang": 0.01, "bader_charge_e": 0.04, "atoms'_Hirshfeld_moments_muB": [-0.8, 0.8], "moment_of_the_cell_muB": 0.0, "highest_filled_and_lowest_empty_level_on_the_mesh_from_the_vacuum_eV": [-4.07, -3.2], "binding_within_the_cluster_lifted_off_and_frozen_eV": 2.24, "binding_of_that_frozen_cluster_to_the_slab_eV": 0.27, "distance_to_its_periodic_image_ang": 9.2, "atoms_from_its_middle_ang": ["Bi 0.06 1.33 0.08", "Bi -0.06 -1.33 -0.08"], "nearest_slab_atoms_ang": ["H 0.93 -1.37 -3.29", "H 0.64 1.25 -3.28", "H -1.29 -2.09 -3.28", "H -0.98 1.95 -3.28", "H -1.48 -0.33 -3.27", "H 0.43 3.01 -3.28", "C 0.03 2.07 -3.67"]}, "heaped": {"shape": "a line", "raised_atoms": 1, "distances_between_neighbours_ang": [2.66], "each_atom's_nearest_in_the_slab_ang": ["H 5.44", "H 3.33"], "heights_over_the_clean_slab's_highest_atom_but_H_ang": [5.8, 3.38], "largest_move_of_a_slab_atom_but_H_ang": 0.01, "bader_charge_e": 0.02, "atoms'_Hirshfeld_moments_muB": [0.8, -0.8], "moment_of_the_cell_muB": 0.0, "highest_filled_and_lowest_empty_level_on_the_mesh_from_the_vacuum_eV": [-4.04, -3.14], "binding_within_the_cluster_lifted_off_and_frozen_eV": 2.24, "binding_of_that_frozen_cluster_to_the_slab_eV": 0.19, "distance_to_its_periodic_image_ang": 10.7, "atoms_from_its_middle_ang": ["Bi 0.28 -0.48 1.21", "Bi -0.28 0.48 -1.21"], "nearest_slab_atoms_ang": ["H 0.57 -0.66 -4.22", "H -1.86 0.42 -4.21", "H 0.29 1.99 -4.21", "H 1.97 0.41 -4.20", "H -1.64 -1.33 -4.20"]}}, "states_in_HSE06+D3(BJ)": {"flat": {"moment_of_the_cell_muB": 0.0, "highest_filled_and_lowest_empty_level_on_the_mesh_from_the_vacuum_eV": [-4.34, -3.11]}, "heaped": {"moment_of_the_cell_muB": 0.0, "highest_filled_and_lowest_empty_level_on_the_mesh_from_the_vacuum_eV": [-4.32, -3.04]}, "clean slab": {"band_edges_from_the_vacuum_on_a_3x3_mesh_through_Gamma_eV": [-4.23, -2.56]}, "D3's_part_of_heaped_less_flat_which_can_jump_with_coordination_eV": 0.13}, "lone_adatom": {"binding_against_the_free_atom_eV": {"r²SCAN+rVV10": 0.16, "PBEsol": 0.05, "rev-vdW-DF2": 0.16, "HSE06+D3(BJ)": 0.24}, "in_r²SCAN+rVV10": {"each_atom's_nearest_in_the_slab_ang": ["H 3.44"], "heights_over_the_clean_slab's_highest_atom_but_H_ang": [3.46], "largest_move_of_a_slab_atom_but_H_ang": 0.01, "bader_charge_e": 0.03, "atoms'_Hirshfeld_moments_muB": [2.8], "moment_of_the_cell_muB": 3.0, "highest_filled_and_lowest_empty_level_on_the_mesh_from_the_vacuum_eV": [-4.03, -2.8]}}, "free_atom's_unpaired_electrons": {"r²SCAN+rVV10": 3.0, "PBEsol": 3.0, "rev-vdW-DF2": 3.0, "HSE06+D3(BJ)": 3.0}, "clean_slab_in_r²SCAN+rVV10": {"band_edges_from_the_vacuum_on_a_3x3_mesh_through_Gamma_eV": [-3.96, -2.72]}, "run_times": ["relaxations with a learned potential, and not DFT, 6 runs (100 to 101 atoms): 1 to 7 s each on one shared H100.", "search for a cluster's structures on the learned potential PET-MAD-S v1.6.0, 2 runs (100 to 101 atoms): 212 to 410 s each on 8 vCPUs (AMD EPYC).", "search for a cluster's structures on the learned potential PET-OMat-S v1.0.0, 2 runs (100 to 101 atoms): 812 to 1,283 s each on 8 vCPUs (AMD EPYC).", "r²SCAN+rVV10 points of a first look at a cluster, in the DFT code, 6 runs (100 to 101 atoms): 98 to 236 s each on 8 vCPUs (AMD EPYC, AMD EPYC 9755, Intel Xeon).", "r²SCAN+rVV10 points of a first look at a cluster (first steps chosen on PET-MAD-S v1.6.0, corrected to them), in the DFT code, 5 runs (100 to 101 atoms): 181 to 429 s each on 8 vCPUs (AMD EPYC, Intel Xeon).", "r²SCAN+rVV10 points of a first look at a cluster (first steps chosen on PET-OMat-S v1.0.0, corrected to them), in the DFT code, 7 runs (100 to 101 atoms): 139 to 258 s each on 8 vCPUs (AMD EPYC, AMD EPYC 9755, Intel Xeon).", "r²SCAN+rVV10 points that relax a cluster (first steps chosen on PET-MAD-S v1.6.0, corrected to them), in the DFT code, 3 runs (101 atoms): 85 to 137 s each on 8 vCPUs (Intel Xeon).", "r²SCAN+rVV10 points that relax a cluster (first steps chosen on PET-OMat-S v1.0.0, corrected to them), in the DFT code, 3 runs (100 to 101 atoms): 65 to 113 s each on 8 vCPUs (AMD EPYC, Intel Xeon).", "r²SCAN+rVV10 points that relax a cluster, in the DFT code, 2 runs (101 atoms): 130 to 184 s each on 8 vCPUs (Intel Xeon).", "r²SCAN+rVV10 points that relax a cluster, with the search for lower states (first steps chosen on PET-MAD-S v1.6.0, corrected to them), in the DFT code, 2 runs (101 atoms): 401 to 410 s each on 16 vCPUs (AMD EPYC, Intel Xeon).", "r²SCAN+rVV10 points that relax a cluster, with the search for lower states, in the DFT code, 4 runs (100 to 101 atoms): 303 to 734 s each on 16 vCPUs (AMD EPYC, Intel Xeon, Intel Xeon 6975P-C).", "PBEsol points that relax a cluster, with the search for lower states (first steps chosen on PET-MAD-S v1.6.0, corrected to them), in the DFT code (101 atoms): 138 s on 16 vCPUs (Intel Xeon).", "rev-vdW-DF2 points that relax a cluster, with the search for lower states (first steps chosen on PET-MAD-S v1.6.0, corrected to them), in the DFT code (101 atoms): 120 s on 16 vCPUs (AMD EPYC).", "HSE06+D3(BJ) single point of a cluster on its slab, with the search for lower states, in the DFT code, 2 runs (101 atoms): 40 to 48 s each on one H100.", "r²SCAN+rVV10 single points of a cluster lifted off its slab, with the search for lower states, in the DFT code, 2 runs (2 atoms): 132 s each on 8 vCPUs (AMD EPYC 9755).", "PBEsol points that relax a cluster, with the search for lower states, in the DFT code, 2 runs (100 to 101 atoms): 166 to 324 s each on 16 vCPUs (Intel Xeon).", "rev-vdW-DF2 points that relax a cluster, with the search for lower states, in the DFT code, 2 runs (100 to 101 atoms): 121 to 472 s each on 16 vCPUs (AMD EPYC, Intel Xeon).", "r²SCAN+rVV10 relaxation of a clean slab (99 atoms): 93 s on 16 vCPUs (AMD EPYC).", "test of whether clusters break a slab's bonds, on the learned potential PET-MAD-S v1.6.0 (103 atoms): 190 s on 4 vCPUs (AMD EPYC).", "test of whether clusters break a slab's bonds, on the learned potential PET-OMat-S v1.0.0 (103 atoms): 295 s on 4 vCPUs (AMD EPYC).", "drawing of a cluster's random starts, 14 runs (100 to 105 atoms): 3 to 5 s each on 4 vCPUs (AMD EPYC, Intel Xeon).", "PBEsol relaxation of a clean slab, 2 runs (99 atoms): 16 to 75 s each on 16 vCPUs (AMD EPYC).", "rev-vdW-DF2 relaxation of a clean slab, 2 runs (99 atoms): 27 to 80 s each on 16 vCPUs (AMD EPYC).", "HSE06+D3(BJ) single point of a cluster on its slab, with the search for lower states, in the DFT code (100 atoms): 793 s on 32 vCPUs (AMD EPYC 9755).", "r²SCAN+rVV10 single point of a clean slab, with the search for lower states, in the DFT code (99 atoms): 90 s on 16 vCPUs (AMD EPYC).", "r²SCAN+rVV10 states of a free atom in the DFT code (1 atoms): 66 s on 8 vCPUs (AMD EPYC).", "r²SCAN+rVV10 single point of a clean slab, for its band edges, in the DFT code (99 atoms): 9 s on one H200.", "PBEsol single point of a clean slab, with the search for lower states, in the DFT code (99 atoms): 69 s on 16 vCPUs (AMD EPYC).", "PBEsol states of a free atom in the DFT code (1 atoms): 16 s on 8 vCPUs (AMD EPYC).", "rev-vdW-DF2 single point of a clean slab, with the search for lower states, in the DFT code (99 atoms): 63 s on 16 vCPUs (AMD EPYC).", "rev-vdW-DF2 states of a free atom in the DFT code (1 atoms): 38 s on 8 vCPUs (AMD EPYC).", "HSE06+D3(BJ) single point of a clean slab, with the search for lower states, in the DFT code (99 atoms): 29 s on one H100.", "HSE06+D3(BJ) states of a free atom in the DFT code (1 atoms): 33 s on 8 vCPUs (AMD EPYC).", "HSE06+D3(BJ) single point of a clean slab, for its band edges, in the DFT code (99 atoms): 12 s on one H200."]}